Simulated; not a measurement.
{"subject": "a clean grain boundary", "material": "WC (WC type)", "boundary": "(41-52) twin boundary", "method": "Plane-wave PAW DFT in our DFT code, at 0 K, without vibrations or spin–orbit coupling. The cell is a periodic bicrystal of 96 atoms, with two equivalent boundaries about 13 Å apart. r²SCAN relaxed its atoms (to 0.01 eV/Å, from a shaken start in place of the program's test for saddles) and its third vector, with the other two held at r²SCAN's bulk lattice. The boundary's energy is the bicrystal's excess over the perfect crystal, on the same k-points in the plane. The work of separation is the energy to part one boundary into two faces in the same repeat, so it has no plastic work and no larger reconstruction. The faces are as the cut leaves them, and may keep part of the boundary. r²SCAN relaxed the faces on a coarser mesh, and their energy is on the bicrystal's. The values in PBEsol and RPBE are single points on r²SCAN's structures, scaled evenly to each method's own bulk volume. The bicrystal's mesh has 84 k-points, a Gaussian smearing of 0.15 eV is extrapolated to none, and the smooth cutoff's middle is 450 eV in r²SCAN, 450 eV in PBEsol and 450 eV in RPBE. The search for lower electronic states was on for these energies.", "search": "Potentials only proposed the structures. 1,026 trials, many with annealing, varied the grains' slide and the boundary's number of atoms, in repeats of up to 2 coincidence cells, at the crystal's own composition. Most ran on the learned potential NEP89, and the learned potential PET-MAD ranked the best. The first two searches, which were independent, ended on the same energy. r²SCAN relaxed 4 candidates, and this is the lowest that ended soundly, or the simplest within 0.003 J/m² plus 0.7% of it. The cut is the weakest that the potential found among 81 flat and wavy ones, with the two weakest compared in r²SCAN.", "lab_check": "Our energies of conducting compounds' boundaries have no lab check, as we found no usable measurement.", "our_tests": "These are of samples from all our crystals. Of 62 boundaries searched again, about three times as long and from other seeds, 4 fell by 3 to 5% in energy and no other by over 1%. In 30, grains 1.7 times as thick changed the energy by 1.3% on average (at most 6.5%), and the excess volume by 0.03 Å (10% of its mean). Relaxing 13 again, with no symmetry and the program's own tolerances and test for saddles, left 12 within 0.5%, while one grain of the other transformed. On six, VASP's r²SCAN was within 3% of our DFT code's in the work of separation, and in the energy within 4%, or 0.003 J/m² for a twin of 0.02.", "doubts": ["Its work of separation is an upper bound, as a larger repeat or a further search may find a weaker cut."], "geometry": {"relation": "The upper grain is the lower one turned by 180° about the boundary's normal.", "disorientation_deg": 47, "lower_grain's_directions": {"x": "[2-1-1-6]"}, "r²SCAN_lattice_constants_A": [2.913, 2.913, 2.836], "in_series": ["twins by 180° about the boundary's normal"]}, "boundary_energy_J_m2": {"r²SCAN": 3.919, "PBEsol": 3.917, "RPBE": 3.605}, "work_of_separation_J_m2": {"r²SCAN": 4.45, "PBEsol": 4.76, "RPBE": 3.69}, "agreement": "The methods agree on the sign of the boundary's energy, and span 8% of r²SCAN's value. The methods agree on the sign of the work of separation, and span 24% of r²SCAN's value.", "r²SCAN_plain_faces": {"about": "r²SCAN relaxed the perfect crystal's slab, 14 Å thick or more and in its smallest repeat, at the flat cut on this plane that the potential found weakest. Where the grains' planes differ, it's the mean of their two slabs. The work to those faces is the work of that cleaving less the boundary's energy.", "work_of_cleaving_the_perfect_crystal_J_m2": 8.47, "work_of_separation_to_those_faces_J_m2": 4.55}, "r²SCAN_form": {"about": "A bond joins unlike atoms within 2.75 Å, so any between like atoms go uncounted. An atom is disturbed if its nearest shells, of twelve or more atoms, lie, as a root mean square, over a tenth of the shortest bond from their places in either grain. A hole's radius is the distance from its middle to the nearest nucleus. Counts are for one boundary.", "excess_volume_A3_per_A2": 0.23, "repeat_in_coincidence_cells": 1, "repeat's_area_A2": 40.6, "the_boundary's_plane_is": "no mirror or glide plane", "disturbed_atoms_per_nm2": 46.8, "net_bonds_missing_per_nm2": 9.9, "bonds_cut_in_separation_per_nm2": 19.7, "shortest_distances_A": {"bicrystal": {"C–C": 1.48, "C–W": 2.06, "W–W": 2.57}, "bulk": {"C–C": 2.84, "C–W": 2.2, "W–W": 2.84}}, "roomiest_hole's_radius_A": {"bicrystal": 2.09, "bulk": 1.82}}, "r²SCAN_sites": {"about": "The 12 most disturbed of the boundary's unlike sites, and then the bulk's.", "columns": ["element", "height_over_the_boundary_A", "in_each_repeat", "bonds", "shortest_bond_A", "mean_bond_A", "voronoi_volume_A3", "bader_charge_e"], "rows": [["C", 0.06, 1, 6, 2.07, 2.28, 11.3, -1.37], ["W", 0.32, 1, 6, 2.13, 2.24, 10.6, 1.32], ["W", 0.67, 1, 5, 2.09, 2.27, 12.4, 1.24], ["W", -0.6, 1, 5, 2.13, 2.31, 12.1, 0.9], ["C", 0.67, 1, 4, 2.09, 2.21, 9.6, -0.96], ["C", -0.42, 1, 5, 2.14, 2.27, 9.7, -1.06], ["C", -1.27, 1, 5, 2.06, 2.12, 10.6, -1.35], ["W", -0.96, 1, 5, 2.09, 2.18, 12.1, 1.43], ["C", 1.31, 1, 5, 2.1, 2.14, 11.4, -1.41], ["W", 1.74, 1, 6, 2.14, 2.24, 11.2, 1.33], ["W", 1.36, 1, 5, 2.07, 2.14, 10.8, 1.38], ["C", -1.53, 1, 7, 2.19, 2.31, 10.5, -1.51], ["W", "bulk", null, 6, 2.2, 2.2, 10.4, 1.49], ["C", "bulk", null, 6, 2.2, 2.2, 10.4, -1.49]]}, "r²SCAN_other_forms": [{"repeat_in_coincidence_cells": 1, "boundary_energy_J_m2": 4.017, "excess_volume_A3_per_A2": 0.35}, {"repeat_in_coincidence_cells": 1, "boundary_energy_J_m2": 4.026, "excess_volume_A3_per_A2": 0.21}], "r²SCAN_structure": {"about": "The relaxed bicrystal, in Cartesian Å. One boundary lies at z = 12.55, and the other at about 0.", "cell": [[6.376, 0.0, 0.0], [1.192, 6.368, 0.0], [0.0, 0.0, 25.091]], "atoms": ["C 2.31 4.90 0.06", "W 6.40 5.53 0.32", "W 4.56 2.09 0.67", "C 6.37 1.04 0.67", "C 5.72 3.76 1.31", "W 3.92 4.84 1.36", "C 3.92 0.28 1.71", "W 2.01 1.33 1.74", "W 1.36 4.09 2.22", "C 3.28 2.99 2.26", "W 5.88 0.51 2.75", "C 2.62 5.81 2.80", "C 0.76 2.24 3.28", "W 5.21 3.28 3.31", "C 6.49 5.02 3.79", "W 4.54 6.09 3.81", "C 4.61 1.42 4.31", "W 2.69 2.49 4.32", "W 2.02 5.29 4.82", "C 3.95 4.22 4.83", "W 6.54 1.71 5.34", "C 2.09 0.65 5.34", "C 1.42 3.44 5.85", "W 5.88 4.49 5.85", "C 7.14 6.22 6.36", "W 4.02 0.92 6.37", "W 3.35 3.70 6.88", "C 5.28 2.64 6.88", "W 1.50 0.13 7.39", "C 4.61 5.43 7.40", "C 2.76 1.86 7.90", "W 0.83 2.92 7.91", "W 6.54 5.69 8.40", "C 2.10 4.64 8.44", "C 0.23 1.07 8.87", "W 4.67 2.14 8.95", "W 4.03 4.91 9.46", "C 5.94 3.84 9.48", "C 4.07 0.27 9.93", "W 2.16 1.34 9.95", "W 1.52 4.10 10.49", "C 3.44 3.12 10.54", "W 6.00 0.51 10.83", "C 2.74 5.86 11.01", "C 0.85 2.24 11.27", "W 5.41 3.29 11.59", "W 4.77 6.16 11.95", "C 6.60 5.06 12.13", "C 5.26 1.47 12.61", "W 1.17 0.84 12.86", "W 3.01 4.28 13.21", "C 1.20 5.33 13.22", "C 1.84 2.60 13.85", "W 3.65 1.52 13.91", "C 3.65 6.09 14.25", "W 5.55 5.03 14.29", "W 6.21 2.28 14.77", "C 4.29 3.38 14.80", "W 1.69 5.86 15.30", "C 4.95 0.55 15.34", "C 6.81 4.13 15.83", "W 2.36 3.09 15.85", "C 1.08 1.35 16.34", "W 3.03 0.28 16.35", "C 2.95 4.95 16.86", "W 4.88 3.87 16.86", "W 5.55 1.08 17.37", "C 3.62 2.15 17.38", "W 1.03 4.66 17.89", "C 5.48 5.72 17.89", "C 6.14 2.93 18.40", "W 1.69 1.87 18.40", "C 0.43 0.14 18.90", "W 3.55 5.45 18.92", "W 4.22 2.66 19.43", "C 2.29 3.72 19.43", "W 6.07 6.24 19.93", "C 2.95 0.94 19.94", "C 4.81 4.51 20.45", "W 6.74 3.45 20.45", "W 1.03 0.68 20.94", "C 5.47 1.73 20.99", "C 7.33 5.30 21.41", "W 2.90 4.22 21.49", "W 3.54 1.46 22.01", "C 1.63 2.53 22.02", "C 3.49 6.10 22.47", "W 5.41 5.03 22.49", "W 6.04 2.27 23.04", "C 4.13 3.25 23.09", "W 1.57 5.85 23.38", "C 4.82 0.51 23.56", "C 6.71 4.13 23.82", "W 2.16 3.08 24.13", "W 2.80 0.21 24.49", "C 0.96 1.31 24.67"]}, "run_times": ["search for the boundary's low forms, on the learned potential NEP89 (in LAMMPS) and the learned potential PET-MAD, 2 runs: 985 to 991 s each on 16 vCPUs (AMD EPYC).", "r²SCAN relaxation of the bulk, in our DFT code (2 atoms): 23 s on 16 vCPUs (AMD EPYC).", "r²SCAN relaxation of one form of the boundary, with single points of it and of the perfect crystal, in our DFT code, 3 runs (96 atoms): 1,000 to 1,359 s each on 16 vCPUs (Intel Xeon).", "r²SCAN relaxation of one form of the boundary, with single points of it and of the perfect crystal, in our DFT code (188 atoms): 799 s on 32 vCPUs (Intel Xeon).", "r²SCAN single points of the bicrystal and the perfect crystal, in our DFT code (96 atoms): 1,519 s on 16 vCPUs (Intel Xeon).", "search for the weakest cut, on the learned potential PET-MAD (96 atoms): 98 s on 16 vCPUs (Intel Xeon).", "r²SCAN relaxation and single point of the cleaved cell, in our DFT code, 3 runs (56 to 96 atoms): 47 to 88 s each on one H100.", "PBEsol relaxation of the bulk, in our DFT code (2 atoms): 26 s on 16 vCPUs (AMD EPYC).", "PBEsol single points of the bicrystal and the perfect crystal, in our DFT code (96 atoms): 25 s on one H100.", "PBEsol single point of the cleaved cell, in our DFT code (96 atoms): 32 s on one H100.", "RPBE relaxation of the bulk, in our DFT code (2 atoms): 22 s on 16 vCPUs (AMD EPYC).", "RPBE single points of the bicrystal and the perfect crystal, in our DFT code (96 atoms): 28 s on one H100.", "RPBE single point of the cleaved cell, in our DFT code (96 atoms): 31 s on one H100.", "r²SCAN single points of the bicrystal and the perfect crystal, in our DFT code, 2 runs (96 atoms): 35 to 37 s each on one H100.", "search for the perfect crystal's weakest flat cut, on the learned potential PET-MAD (56 atoms): 43 s on 8 vCPUs (AMD EPYC)."]}